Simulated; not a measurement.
{"series": "Paramagnetic pairs with Ga on a site of Si in SiGe, ordered as zinc blende (the real alloy is random), at the charge -1", "what_changes": "its partner (a small v is a vacancy)", "about": "These values are gathered from the members' own records, and the series may have further members that aren't given here. A pair of members is compared in the methods that have both. The methods disagree on it if two put it in opposite orders, each by more than any stated margin, and it's otherwise too close to tell if one is within that margin. Signs are counted likewise. A percentage is null where the mean size is within the margin. Agreement between methods doesn't show that they're right.", "quantities": [{"quantity": "the principal hyperfine coupling of ⁷³Ge, for the shell and along the axis where it's largest in HSE06, in MHz", "methods_and_checks": ["These are calculated by DFT in VASP, in HSE06, a dielectric-dependent PBE0, r²SCAN and PBEsol, all at HSE06's static structure, with no spin–orbit coupling. Even in the hybrids, a small isotropic part can be off by tens of per cent or more for that reason, as each record's tests on radicals show. Each cell has one k-point. For the same spin density a coupling goes as 1/S. Against measured couplings, HSE06's median error in size was 7% for nuclei other than transition-metal guests' own, which passed our check, and 39% for those, which missed it: d³ and d⁵ ions were too small, and the d⁷ and d⁸ ions of Co, Ni and Cu too large."], "members": [{"member": "Ga_Si, S = 1/2", "note": "its spin is spread widely", "HSE06": -15.5}, {"member": "H_i, S = 1/2", "note": "never the lowest charge; its spin is spread widely", "HSE06": -46.4, "DD-PBE0": -36.8, "r²SCAN": -42.4, "PBEsol": -30.0}]}, {"quantity": "the principal hyperfine coupling of ²⁹Si, for the shell and along the axis where it's largest in HSE06, in MHz", "methods_and_checks": ["These are calculated by DFT in VASP, in HSE06, a dielectric-dependent PBE0, r²SCAN and PBEsol, all at HSE06's static structure, with no spin–orbit coupling. Even in the hybrids, a small isotropic part can be off by tens of per cent or more for that reason, as each record's tests on radicals show. Each cell has one k-point. For the same spin density a coupling goes as 1/S. Against measured couplings, HSE06's median error in size was 7% for nuclei other than transition-metal guests' own, which passed our check, and 39% for those, which missed it: d³ and d⁵ ions were too small, and the d⁷ and d⁸ ions of Co, Ni and Cu too large."], "members": [{"member": "Ga_Si, S = 1/2", "note": "its spin is spread widely. In PBEsol this coupling differs between the one k-point and a mesh by 12% of the larger.", "HSE06": -11.4}, {"member": "H_i, S = 1/2", "note": "never the lowest charge; its spin is spread widely. In PBEsol this coupling differs between the one k-point and a mesh by 12% of the larger.", "HSE06": -111.0, "DD-PBE0": -85.3, "r²SCAN": -117.0, "PBEsol": -65.0}]}]}